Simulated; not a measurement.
{"formula": "Au3In2Sb2", "space_group": "C2/m", "property": "orbital make-up of the electronic states", "method": {"name": "r²SCAN, with Löwdin's projections of the states", "program": "our DFT code", "known_error": "In our tests on 61 crystals, our DFT code and VASP agreed within 0.05 eV on a centre and 1 point on a share nine times in ten, but another choice of orbitals often changes a share by 10 to 60% of itself, and typically moves a centre by 0.1 eV, or by 0.3 for an early metal's d and 0.7 for a metal's p."}, "notes": ["Our DFT code projects the states on free atoms' orbitals, made orthogonal by Löwdin's method, and our own script averages over energy, so counts and shares are approximate.", "A shell's centre is the mean energy of the middle 80% of its filled states, over all its element's atoms, and its marks are the means around their 10% and 90% points. Its count includes its share of the bonds, so a formally empty shell has one too.", "Energies are from the Fermi level, and states are counted down to −12 eV, or −17 for In 5s, In 5p, Sb 5s and Sb 5p. A shell may have gaps between its marks, so its centre is a mean and needn't be a level. Weight in a distant band can pull a mark far out, and the centre too.", "Densities of states are of both spins, and are converged to about 5%, except beside narrow peaks and in dips. Those at the Fermi level are averaged over about 0.1 eV, so beside a steep edge they take in its tail.", "The rest of the states lies in shells that aren't named, such as most elements' outer s, or in no orbital, as between the atoms. Most metals' empty p shells aren't projected on, so their neighbours' counts and shares take in part of that weight.", "These states are calculated without spin–orbit coupling, which would split Au 5d, In 5p and Sb 5p."], "values": {"filled_shells": {"Au 5d": {"electrons_per_atom": 9.6, "centre_eV": -5.17, "lower_mark_eV": -6.3, "upper_mark_eV": -3.8}, "In 5s": {"electrons_per_atom": 1.5, "centre_eV": -5.18, "lower_mark_eV": -8.0, "upper_mark_eV": -1.2}, "In 5p": {"electrons_per_atom": 1.9, "centre_eV": -3.76, "lower_mark_eV": null, "upper_mark_eV": -0.6}, "Sb 5s": {"electrons_per_atom": 1.8, "centre_eV": -9.51, "lower_mark_eV": -11.4, "upper_mark_eV": -3.2}, "Sb 5p": {"electrons_per_atom": 3.4, "centre_eV": -3.46, "lower_mark_eV": -6.8, "upper_mark_eV": -0.8}}, "states_at_the_fermi_level_per_eV_per_atom": 0.37, "mean_states_per_eV_per_atom_in_ranges_from_the_fermi_level": {"−1.5 to 0 eV": 0.36, "−0.3 to 0 eV": 0.34, "0 to 0.3 eV": 0.39, "0 to 1.5 eV": 0.38}, "shares_at_the_fermi_level_percent": {"Sb 5p": 37, "In 5p": 28, "Au 5d": 11, "In 5s": 10, "Sb 5s": 5, "the rest": 11}, "states_at_the_fermi_level_per_eV_per_atom_of_its_element": {"Au 5d": 0.091, "In 5s": 0.13, "In 5p": 0.36, "Sb 5s": 0.059, "Sb 5p": 0.48}}, "structure": {"cell": {"a": 13.009, "b": 4.443, "c": 6.915, "beta": 122.56}, "sites": [["Au", "2a", 0, 0, 0], ["Au", "4i", 0.2703, 0, 0.2882], ["In", "4i", 0.3648, 0, 0.0117], ["Sb", "4i", 0.1046, 0, 0.4686]], "relaxed_in": "r²SCAN", "starting_structure": "a guess, made by putting other elements into another crystal's structure, and relaxing or resizing it with learned potentials"}, "ground_state": {"method": "r²SCAN", "program": "our DFT code", "energy_above_hull_meV_per_atom": 10, "magnetic_order": "none"}, "notes_on_the_results": {"notes": ["Part of In 5p lies far down, among the s bands, which pull its lower mark down to −8.5 eV, so that isn't given as a value.", "Within 1.5 eV of the Fermi level the density of states, per eV and atom and averaged over about 0.1 eV, is highest (0.47) at −1.30 eV. Within 1.5 eV of the Fermi level it is lowest (0.30) at −0.55 eV."]}, "run_times": {"this_property": ["Our DFT code, r²SCAN single point with density of states (7 atoms, 10×10×10 k-mesh, 18×18×18 k-mesh for the density of states): 80 s on 16 vCPUs (AMD EPYC)."]}}